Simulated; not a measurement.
{"series": "Tensile strength of grain boundaries in Mo (bcc): the misorientation of the (111) twin, on other planes through [1-10]", "what_changes": "the plane's inclination to (111)", "about": "These values are gathered from the members' own records, and the series may have further members that aren't given here. A pair of members is compared in the methods that have both. The methods disagree on it if two put it in opposite orders, each by more than any stated margin, and it's otherwise too close to tell if one is within that margin. Signs are counted likewise. A percentage is null where the mean size is within the margin. Agreement between methods doesn't show that they're right.", "quantities": [{"quantity": "the ideal tensile strength, in GPa", "methods_and_checks": ["Plane-wave PAW DFT in VASP 6.6.1 (our patched build, which its runs name), at 0 K, without vibrations or spin–orbit coupling. A periodic bicrystal is stretched along its boundaries' normal, with its width held at the bulk's and no shear strain, and its atoms are relaxed at each step. The strength is the highest normal stress on that path. r²SCAN, PBEsol and RPBE each have a path of their own, on their own lattice and with their own random shaking. The cell is too small for a crack or a dislocation to start locally, so this is an ideal strength, far above a real one. In our tests, other shaking and a finer k-mesh changed 15 strengths of six boundaries by a median 2%, but one by over 10% (Cu with Bi), and moved Cu's stresses before the peak by up to 9% of its strength, and Al's by about 5%. Merely rerunning an Ir boundary that rearranges changed its strength by up to 12%. Doubling the cell's narrow side lowered the strength of Mo's Σ5 (310) by 11%, and made the Σ3 (111) of Mo and W give way sooner too, but didn't change that of NiAl's Σ5 (310). A second code, our DFT code, with the unstretched cell's height and shear relaxed, gave seven r²SCAN strengths from 5% lower to 0.5% higher. Ideal strengths of grain boundaries have no lab check, as real ones fail from flaws at far lower stresses."], "members": [{"member": "0°, Σ3 (111)[1-10] symmetric tilt boundary", "r²SCAN": 38.1, "PBEsol": 39.5, "RPBE": 33.9}, {"member": "90°, Σ3 (112)[1-10] symmetric tilt boundary", "r²SCAN": 40.6, "PBEsol": 42.7, "RPBE": 36.7}], "agreement": {"margin": 2.1, "all methods": {"on_each_member's_sign": {"agree": 2, "disagree": 0}, "on_each_pair's_order": {"agree": 1, "disagree": 0}}, "PBEsol against r²SCAN": {"on_each_member's_sign": {"agree": 2, "disagree": 0}, "on_each_pair's_order": {"agree": 1, "disagree": 0}, "mean_difference": 1.75, "mean_absolute_difference_as_percent_of_the_mean_size": 4.4, "mean_absolute_difference_in_changes_between_members_as_percent_of_their_mean_size": 28.0}, "RPBE against r²SCAN": {"on_each_member's_sign": {"agree": 2, "disagree": 0}, "on_each_pair's_order": {"agree": 1, "disagree": 0}, "mean_difference": -4.05, "mean_absolute_difference_as_percent_of_the_mean_size": 10.3, "mean_absolute_difference_in_changes_between_members_as_percent_of_their_mean_size": 12.0}}}, {"quantity": "its change from that of the perfect crystal, or of the weaker grain where they differ, in per cent", "methods_and_checks": ["Plane-wave PAW DFT in VASP 6.6.1 (our patched build, which its runs name), at 0 K, without vibrations or spin–orbit coupling. A periodic bicrystal is stretched along its boundaries' normal, with its width held at the bulk's and no shear strain, and its atoms are relaxed at each step. The strength is the highest normal stress on that path. r²SCAN, PBEsol and RPBE each have a path of their own, on their own lattice and with their own random shaking. The cell is too small for a crack or a dislocation to start locally, so this is an ideal strength, far above a real one. In our tests, other shaking and a finer k-mesh changed 15 strengths of six boundaries by a median 2%, but one by over 10% (Cu with Bi), and moved Cu's stresses before the peak by up to 9% of its strength, and Al's by about 5%. Merely rerunning an Ir boundary that rearranges changed its strength by up to 12%. Doubling the cell's narrow side lowered the strength of Mo's Σ5 (310) by 11%, and made the Σ3 (111) of Mo and W give way sooner too, but didn't change that of NiAl's Σ5 (310). A second code, our DFT code, with the unstretched cell's height and shear relaxed, gave seven r²SCAN strengths from 5% lower to 0.5% higher. Ideal strengths of grain boundaries have no lab check, as real ones fail from flaws at far lower stresses."], "members": [{"member": "0°, Σ3 (111)[1-10] symmetric tilt boundary", "r²SCAN": -15.8, "PBEsol": -13.9, "RPBE": -15.8}, {"member": "90°, Σ3 (112)[1-10] symmetric tilt boundary", "r²SCAN": -8.4, "PBEsol": -6.0, "RPBE": -7.5}], "agreement": {"margin": 10.0, "all methods": {"on_each_member's_sign": {"agree": 1, "disagree": 0, "too_close_to_tell": 1}, "on_each_pair's_order": {"agree": 0, "disagree": 0, "too_close_to_tell": 1}}, "PBEsol against r²SCAN": {"on_each_member's_sign": {"agree": 1, "disagree": 0, "too_close_to_tell": 1}, "on_each_pair's_order": {"agree": 0, "disagree": 0, "too_close_to_tell": 1}, "mean_difference": 2.15, "mean_absolute_difference_as_percent_of_the_mean_size": 17.8, "mean_absolute_difference_in_changes_between_members_as_percent_of_their_mean_size": null}, "RPBE against r²SCAN": {"on_each_member's_sign": {"agree": 1, "disagree": 0, "too_close_to_tell": 1}, "on_each_pair's_order": {"agree": 0, "disagree": 0, "too_close_to_tell": 1}, "mean_difference": 0.45, "mean_absolute_difference_as_percent_of_the_mean_size": 3.7, "mean_absolute_difference_in_changes_between_members_as_percent_of_their_mean_size": null}}}]}